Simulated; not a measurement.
{"formula": "Y5RuGe2", "space_group": "Pnma", "property": "Bader charges", "method": {"name": "r²SCAN, with Bader's analysis of the density", "program": "our DFT code", "known_error": "In our tests on over 100 crystals, our DFT code's and VASP's mean charges of an element differed by 0.01 e in the median, and by about 0.3 e at most, in perchlorates, where our DFT code's match a calculation with all the electrons."}, "notes": ["Sites are numbered by element in the order of the structure's list, and are given only where an element's atoms differ by 0.05 e or more.", "A Bader charge is not an oxidation state: in a salt it's usually smaller, and in an alloy it also counts how the atoms share the space.", "Our own script averages the atoms' charges, and gives any maximum of the density on a bond between two like atoms of a non-metal or metalloid to those atoms.", "Electrons between the atoms, as in an electride, count as an atom's unless the density has a maximum there."], "structure": {"cell": {"a": 11.886, "b": 8.71, "c": 7.638}, "sites": [["Y", "4c", 0.0017, 0.25, 0.0293], ["Y", "4c", 0.2025, 0.25, 0.6448], ["Y", "4c", 0.2843, 0.25, 0.1638], ["Y", "8d", 0.0742, 0.5262, 0.3193], ["Ru", "4c", 0.0098, 0.25, 0.4371], ["Ge", "8d", 0.1695, 0.003, 0.9366]], "relaxed_in": "r²SCAN", "starting_structure": "a guess, made by putting other elements into another crystal's structure, and relaxing or resizing it with learned potentials"}, "values": {"mean_charges_e": {"Y": 1.44, "Ru": -2.74, "Ge": -2.23}, "charges_of_unlike_sites_e": {"Y1": 1.38, "Y2": 1.54, "Y3": 1.57, "Y4": 1.36}, "mean_basin_volumes_Å3": {"Y": 18.0, "Ru": 36.2, "Ge": 35.8}}, "ground_state": {"method": "r²SCAN", "program": "our DFT code", "energy_above_hull_meV_per_atom": 0, "magnetic_order": "none"}, "run_times": {"this_property": ["Our DFT code, r²SCAN single point with Bader charges (32 atoms, 120 k-points): 75 s on 16 vCPUs (Intel Xeon)."]}}